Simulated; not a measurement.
{"material": "I4₁/amd Sn(110) on P3₁21 Te(10-10)", "family": "metals on semiconductors and insulators", "design": {"substrate": "Te", "film": "Sn", "fit": 1}, "method": "One abrupt interface between two stoichiometric slabs in vacuum, at 0 K, with the film strained to the substrate. Indices are on the axes of each space group's standard setting. Each crystal was relaxed beforehand in r²SCAN+rVV10 in VASP. The learned potential PET-MAD ranked its faces and endings, and with D3 chose the arrangement, and but for magnetic metals and some other magnets set the film's thinning and inner displacements and each slab's far face, which DFT holds as they are. r²SCAN+rVV10 in our DFT code (PAW, 480 eV, dipole correction) relaxed up to 6 Å on each side of the interface, and the same atoms of each slab alone, for up to three pairs of endings. The values are those of the pair with the highest work of separation less the cost of its two cuts, which is the potential's less what the bare slabs gain in DFT. Band edges are those of the unstrained bulk crystals in HSE06, plus any spin–orbit shift from r²SCAN in VASP, lined up by the atoms' potentials in each slab's middle, and followed to the interface along any field there.", "check_against_measurements": {"summary": "The barriers were compared with published measurements on 249 pairs, whatever face was measured and with a pair's two barriers related by its measured gap, and were 0.45 eV off for electrons and 0.53 for holes (root mean square), with the largest misses on wide gaps. Their differences between two substrates under one metal beat predicting none, though for electrons only narrowly without the gaps of over 5 eV, but those between two metals on one substrate didn't: they were 0.44 eV off against 0.38, though 70% of those measured at 0.2 eV or more had the right sign. The works were compared with those of 62 pairs, mostly from liquid drops on ceramics or glass and then raised by 28% (the median by which the solid metals' calculated surface energies exceed their liquids' measured surface tensions), and were 0.76 J/m² too high on average, most of all on nitrides, SiC and diamond, and their differences were worse than predicting none (1.04 against 0.54 J/m²). The dipole is unchecked. Where two metals' barriers were calculated to differ by 0.65 eV or more, the measured difference was typically a third of that, so a ranking of metals is the calculation's, and may not hold in real contacts. The 25 electron barriers that were calculated at 0.6 eV or less, with 1.5 eV or more for holes, were 0.5 eV too low on average. About a fifth of the library was added after this comparison: most of its magnets, ordered alloys and semimetals, every crystal of over 24 atoms, and those with Pr, Nd or a noble gas. Eleven electron barriers with those metals, seven of them Cr's, were then 0.77 eV off, or 0.43 without Cr on BN, which was 2.2 eV too low. Three more were stopped unfinished.", "properties": {"electron barrier": {"bar": "missed, with an error in a change of substrate of 0.63 eV, against a bar of 0.40 and 1.31 for predicting no change", "least_change_taken_as_resolved": "0.65 eV"}, "hole barrier": {"bar": "missed, with an error in a change of substrate of 0.80 eV, against a bar of 0.40 and 1.71 for predicting no change", "least_change_taken_as_resolved": "0.8 eV"}}, "failed": {"a barrier's change between two metals on one substrate": "an error of 0.44 eV, against a bar of 0.40 and 0.38 for predicting no change", "work of separation": "an error in a change of 1.04 J/m², against a bar of 0.45 and 0.54 for predicting no change"}}, "known_limit": "Against measurements of liquid metals on crystals with a gap, this method's works of separation did worse than predicting no change. They are those of ideal, clean faces, and can be many times the measured ones, above all on diamond, SiC and nitrides.", "warnings": ["Nothing tests how far the two crystals would react in time, or whether this interface could be grown. Other faces, endings or oxygen contents can give very different values."], "caution": "Some of these results are doubtful; see the notes after them.", "substrate": {"formula": "Te", "space_group": "P3_121", "lattice_lengths_A": [4.467, 4.467, 5.95], "face": "(10-10)", "cells_in_the_ending": 1, "outer_planes_before_relaxing": "Te, Te at 1.0 Å, Te at 2.1 Å", "hse06_gap_eV": 0.41, "r2scan_rvv10_gap_without_spin_orbit_coupling_eV": 0.34, "spin_orbit_coupling_included": true, "bare_ionisation_energy_eV": 4.7, "bare_electron_affinity_eV": 4.29}, "film": {"formula": "Sn", "space_group": "I4_1/amd", "lattice_lengths_A": [5.836, 5.836, 3.185], "face": "(110)", "cells_in_the_ending": 1, "outer_planes_before_relaxing": "Sn, Sn at 2.1 Å", "note": "The lattice lengths are the unstrained crystal's, and the bare levels the strained film's.", "bare_work_function_eV": 4.56}, "fit": "4 cells of Sn(110) on 2 of Te(10-10), with [1-1-1] along [1-210], in 53.2 Å² and 60 atoms; the film is strained by +1.4% and −0.3% in the plane and −0.3% along its normal", "values": {"electron_barrier_eV": 0.31, "hole_barrier_eV": 0.1, "work_of_separation_J_per_m2": 0.68, "shortest_distance_across_A": 2.93, "interface_dipole_eV": -0.05}, "standard_errors": {}, "definitions": {"electron_barrier_eV": "The substrate's conduction edge less the Fermi level.", "hole_barrier_eV": "The Fermi level less the substrate's valence edge.", "work_of_separation_J_per_m2": "The energy to part the interface into two relaxed slabs, with the film still strained.", "shortest_distance_across_A": "The shortest distance between an atom of the substrate and one of the film.", "interface_dipole_eV": "How far joining raises the film's levels against the substrate's, from where a common vacuum level puts them."}, "search": ["the learned potential PET-MAD, with D3's dispersion, relaxed 32 placings, and has a work of separation of 0.70 J/m² for this one", "Te ends, before relaxing and in one cell of its face, in Te, Te at 1.0 Å, Te at 2.1 Å", "Sn ends, before relaxing and in one cell of its face, in Sn, Sn at 2.1 Å"], "other_endings": [], "bonding": "shortest distance across 2.93 Å (Sn–Te, the film's atom first); contacts within 1.17 times their covalent radii and 0.7 Å of both atoms' shortest: Sn–Te 16.9 per nm² at 2.93–3.21 Å", "structure": {"cell_A": [[4.467, 0.0, 0.0], [0.0, 11.901, 0.0], [0.0, 0.0, 48.0]], "symbols": "Te Te Te Te Te Te Te Te Te Te Te Te Te Te Te Te Te Te Te Te Te Te Te Te Te Te Te Te Te Te Te Te Te Te Te Te Sn Sn Sn Sn Sn Sn Sn Sn Sn Sn Sn Sn Sn Sn Sn Sn Sn Sn Sn Sn Sn Sn Sn Sn", "substrate_atoms": 36, "positions_from_the_learned_potential_A": [[2.75, 11.79, 7.18], [1.07, 1.9, 8.09], [2.82, 3.88, 9.2], [0.57, 11.89, 11.1], [3.28, 1.98, 12.11], [0.59, 3.97, 13.14], [2.83, 0.0, 14.96], [1.05, 1.98, 15.98], [2.83, 3.97, 17.01], [0.59, 0.0, 18.82], [3.28, 1.98, 19.85], [0.59, 3.97, 20.88], [2.83, 0.0, 22.69], [1.05, 1.98, 23.72], [2.84, 3.95, 24.76], [0.15, 11.85, 26.56], [2.83, 1.89, 27.48], [0.9, 4.31, 28.6], [2.75, 5.84, 7.18], [1.07, 7.85, 8.09], [2.82, 9.83, 9.2], [0.57, 5.94, 11.1], [3.28, 7.93, 12.11], [0.59, 9.92, 13.14], [2.83, 5.95, 14.96], [1.05, 7.93, 15.98], [2.83, 9.92, 17.01], [0.59, 5.95, 18.82], [3.28, 7.93, 19.85], [0.59, 9.92, 20.88], [2.83, 5.95, 22.69], [1.05, 7.93, 23.72], [2.92, 10.12, 24.93], [0.83, 6.15, 26.28], [3.92, 7.93, 27.97], [2.2, 10.58, 29.13], [0.36, 5.81, 40.82], [2.59, 5.79, 38.85], [0.91, 4.31, 36.74], [2.12, 7.02, 34.61], [0.13, 5.8, 32.72], [3.0, 5.86, 30.0], [3.7, 8.79, 40.82], [1.47, 8.77, 38.85], [4.26, 7.29, 36.74], [0.87, 9.84, 34.76], [3.54, 8.97, 32.57], [1.22, 8.24, 30.55], [2.59, 11.76, 40.82], [0.36, 11.74, 38.85], [3.14, 10.26, 36.74], [4.32, 1.22, 34.65], [2.18, 0.01, 33.0], [4.45, 11.49, 30.87], [1.47, 2.84, 40.82], [3.71, 2.82, 38.85], [2.02, 1.34, 36.74], [3.14, 4.01, 34.65], [1.42, 3.04, 32.38], [3.65, 2.37, 30.41]], "relaxed_positions_A": [[2.75, 11.79, 7.18], [1.07, 1.9, 8.09], [2.82, 3.88, 9.2], [0.57, 11.89, 11.1], [3.28, 1.98, 12.11], [0.59, 3.97, 13.14], [2.83, 0.0, 14.96], [1.05, 1.98, 15.98], [2.83, 3.97, 17.01], [0.59, 0.0, 18.82], [3.28, 1.98, 19.85], [0.59, 3.97, 20.88], [2.83, 0.0, 22.69], [1.05, 1.98, 23.72], [2.82, 3.98, 24.74], [0.17, 11.82, 26.57], [2.88, 1.82, 27.55], [0.94, 4.28, 28.59], [2.75, 5.84, 7.18], [1.07, 7.85, 8.09], [2.82, 9.83, 9.2], [0.57, 5.94, 11.1], [3.28, 7.93, 12.11], [0.59, 9.92, 13.14], [2.83, 5.95, 14.96], [1.05, 7.93, 15.98], [2.83, 9.92, 17.01], [0.59, 5.95, 18.82], [3.28, 7.93, 19.85], [0.59, 9.92, 20.88], [2.83, 5.95, 22.69], [1.05, 7.93, 23.72], [2.89, 10.07, 24.89], [0.86, 6.14, 26.33], [3.91, 7.89, 28.03], [2.17, 10.63, 29.17], [0.38, 5.59, 40.82], [2.62, 5.57, 38.86], [0.93, 4.09, 36.74], [2.17, 7.02, 34.57], [0.17, 5.77, 32.72], [2.99, 5.81, 30.04], [3.73, 8.57, 40.82], [1.5, 8.54, 38.86], [4.28, 7.07, 36.74], [0.87, 9.77, 34.76], [3.57, 8.97, 32.55], [1.22, 8.22, 30.55], [2.61, 11.54, 40.82], [0.38, 11.52, 38.86], [3.16, 10.04, 36.74], [4.31, 1.25, 34.67], [2.16, -0.04, 33.07], [4.44, 11.51, 30.9], [1.5, 2.62, 40.82], [3.73, 2.59, 38.86], [2.05, 1.12, 36.74], [3.15, 4.02, 34.63], [1.44, 3.0, 32.37], [3.66, 2.38, 30.42]], "largest_force_eV_per_A": 0.02}, "notes_on_the_results": {"warnings": ["The joined cell has rearranged, moving an atom of Te in Te by 1.8 Å, and another search could end elsewhere.", "In the joined cell, through much of the slab of Sn, some distances between neighbours have changed by about 0.4 Å beyond any strain, so it may no longer have the structure that is named."]}, "run_times": ["structure search with the learned potential PET-MAD and D3 (60 atoms): 108 s on 16 vCPUs (AMD EPYC).", "r²SCAN+rVV10 potentials and edges of a bulk crystal in our DFT code (3 atoms): 4 s on 16 vCPUs (AMD EPYC).", "HSE06 band edges of a bulk crystal in our DFT code (3 atoms): 7 s on 16 vCPUs (AMD EPYC).", "r²SCAN+rVV10 relaxation of a slab in our DFT code, 3 runs (24 to 60 atoms): 30 to 182 s each on 16 vCPUs (AMD EPYC).", "r²SCAN+rVV10 single point of a slab in our DFT code, 3 runs (24 to 60 atoms): 47 to 188 s each on 16 vCPUs (AMD EPYC)."]}